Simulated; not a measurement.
{"title": "Diffusion of Rh through ZrN, as an interstitial", "series": ["Guests in ZrN, between the sites", "Rh in conducting nitrides, between the sites"], "method": "Plane-wave PAW DFT in our DFT code, in a neutral periodic cell of the ideal crystal, of fixed size, at 0 K, with no zero-point energy or spin–orbit coupling. The learned potential PET-OMat-S 1.0 proposed starting structures, and gives none of the values. r²SCAN relaxed them with quicker settings: a 2×2×2 k-mesh, a smearing of 0.2 eV, coarser grids, larger cores for a host's late metals, and plane waves that fade out around 390 eV. r²SCAN's energies are single points at those structures, on a 6×6×6 mesh (interpolated from a coarser one) with that cutoff at 510 eV and a search for lower electronic and magnetic states, and are extrapolated from a smearing of 0.1 eV to none. PBEsol, RPBE and optB86b-vdW gave single points on the coarse mesh, with spin only where r²SCAN has moments and with those structures stretched to each one's own lattice, and take r²SCAN's correction for the mesh.", "search": "The potential found 6 forms and tried 48 paths between them. r²SCAN then made 13 relaxations, screened the saddles that could matter by single points, and made 6 climbing-image elastic bands, from bent starts. No saddle's vibrations were calculated. The search lets the guest push out a host atom that stays near, but adds no other defect to the ideal crystal. This is diffusion through the perfect lattice, while in a real film grain boundaries are often much faster.", "definitions": "The migration barrier is the highest saddle of the lowest path found on which the guest can travel without end, over the defect's lowest form. The highest saddle over the guest's own element is the solution energy plus the barrier. The guest comes from face-centred cubic Rh. A relaxation volume is by how much the defect would swell a free crystal, and directions are on the conventional cell's three axes.", "known_errors": "Interstitials' barriers in compounds haven't been checked against measurements. In tests, a final mesh 1.6 times as dense moved 9 barriers by 0.01 eV on average (0.4% of their size, and 0.03 eV at most), and 21 vacancies' formation energies by 0.03 eV on average (1.4% of their size, and 0.13 eV at most). Cells of twice the size moved 14 barriers by 0.09 eV on average (3.0% of their size, and 0.39 eV at most), and 12 vacancies' formation energies by 0.07 eV on average (2.3% of their size, and 0.29 eV at most). VASP in our DFT code's place moved 7 barriers by 0.01 eV on average (0.3% of their size, and 0.02 eV at most), and 4 vacancies' formation energies by 0.01 eV on average (0.3% of their size, and 0.02 eV at most). The search can miss a lower path or form. Of 53 routes that a test searched again, twice as hard and with other potentials, 4 ended with a saddle or a resting form over 0.1 eV lower, and 2 with one that much higher, by up to 23% of the barrier. ", "host": {"name": "ZrN", "structure": "rock salt", "space_group": "Fm-3m (225)", "r²SCAN lattice constants, Å": [4.586, 4.586, 4.586], "r²SCAN bulk modulus, GPa": 262, "supercell": "128 sites, at least 12.97 Å from their images", "formation energy, eV per atom": {"r²SCAN": -1.94, "PBEsol": -1.94, "RPBE": -1.54, "optB86b-vdW": -1.95}, "r²SCAN mean Bader charges, e": {"Zr": 1.98, "N": -1.98}, "r²SCAN chemical potentials, in eV from the pure elements'": {"Zr-rich (where N vacancies cost nothing)": {"Zr": -0.4, "N": -3.48}, "N-rich (where Zr vacancies cost nothing)": {"Zr": -2.62, "N": -1.26}}}, "values": {"migration barrier, eV": {"r²SCAN": 0.53, "PBEsol": 0.39, "RPBE": 0.48, "optB86b-vdW": 0.48}, "solution energy, eV": {"r²SCAN": 7.72, "PBEsol": 8.11, "RPBE": 7.5, "optB86b-vdW": 7.9}, "highest saddle over the guest's own element, eV": {"r²SCAN": 8.25, "PBEsol": 8.5, "RPBE": 7.97, "optB86b-vdW": 8.38}, "directions": "That barrier is for travel in all three dimensions.", "with the guest never resting on a host atom's site": {"lowest such form over the lowest of all, eV": {"r²SCAN": 0.29, "PBEsol": 0.25, "RPBE": 0.3, "optB86b-vdW": 0.3}, "migration barrier from that form, eV": {"r²SCAN": 0.24, "PBEsol": 0.14, "RPBE": 0.18, "optB86b-vdW": 0.18}}, "agreement": "r²SCAN, PBEsol, RPBE and optB86b-vdW put the migration barrier from 0.39 to 0.53 eV, a spread of 26% of r²SCAN's value."}, "rates": {"about": "Each is log₁₀ of a rate in s⁻¹, as ν exp(−E/kT) with that functional's energy. ν is 2.4 THz, the frequency in a sine-shaped well of the limiting hop's r²SCAN height, length and mass. That leaves out the entropy and the number of equivalent hops, which can add two or more decades, and an error of 0.1 eV is 0.75 decades at 400 °C.", "one interstitial's passages over the highest saddle": {"100 °C": {"r²SCAN": 5.2, "PBEsol": 7.2, "RPBE": 6.0, "optB86b-vdW": 5.9}, "400 °C": {"r²SCAN": 8.4, "PBEsol": 9.5, "RPBE": 8.8, "optB86b-vdW": 8.8}, "800 °C": {"r²SCAN": 9.9, "PBEsol": 10.6, "RPBE": 10.1, "optB86b-vdW": 10.1}}}, "the lowest form, in r²SCAN": {"form": "The guest is on a site of N, 0.16 Å from its centre. An atom of N lies off the sites, 1.97 Å from the guest.", "guest's nearest atoms' distances, Å": {"N": [1.97], "Zr": [2.4, 2.4, 2.4]}, "guest's Bader charge, e": -1.32, "guest's Bader volume, Å³": 18.3, "guest's moment, μB": 0.0, "relaxation volume, Å³": 24.6, "atoms around the guest (x y z from it, Å)": "N 1.14 -1.14 -1.14; Zr 0.10 -0.10 2.39; Zr 0.10 2.39 -0.10; Zr -2.40 -0.10 -0.10; Zr 0.08 -0.09 -2.58; Zr 0.08 -2.58 -0.09; Zr 2.58 -0.08 -0.08; N -2.26 2.26 -0.10; N -2.26 -0.10 2.26; N 0.11 2.26 2.26; N 2.42 -0.10 2.22; N 2.42 2.22 -0.10; N -2.22 -0.10 -2.43; N -2.22 -2.43 -0.10; N 0.09 -2.43 2.22; N 0.09 2.22 -2.43"}, "the highest saddle, in r²SCAN": {"on a hop in which": "the guest moves 1.51 Å", "guest's nearest atoms' distances, Å": {"N": [2.09, 2.09, 2.11, 2.63], "Zr": [2.2, 2.47, 2.48, 2.48]}, "guest's Bader charge, e": -0.21, "guest's Bader volume, Å³": 13.7, "guest's moment, μB": 0.0, "relaxation volume, Å³": 24.0, "atoms around the guest (x y z from it, Å)": "N 1.69 -0.88 0.85; N -0.90 1.69 0.84; N -0.89 -0.88 -1.70; Zr -1.29 -1.28 1.23; Zr 1.62 1.63 0.88; Zr 1.61 -0.91 -1.65; Zr -0.92 1.62 -1.65; N 1.50 1.51 -1.54; N -0.87 -0.86 3.25; N -0.86 -3.28 0.82; N -3.29 -0.85 0.82"}, "path": {"about": "Energies here are r²SCAN's with the quicker settings, over form A, which is the lowest with the final ones. These hops can be repeated without end, and each round advances the guest by 1.62 Å along [1 -1 0] on average.", "forms": {"A": {"energy, eV": 0.0, "form": "The guest is on a site of N, 0.16 Å from its centre. An atom of N lies off the sites, 1.97 Å from the guest."}, "B": {"energy, eV": 0.14, "form": "The guest lies off the sites, 1.62 Å from the nearest."}}, "hops": [{"from": "B", "to": "B", "in which": "the guest moves 1.51 Å", "top, eV": 0.44}]}, "run_times": ["r²SCAN relaxation of the perfect supercell, in our DFT code (128 atoms): 57 s on 16 vCPUs (AMD EPYC).", "r²SCAN single points at the full cutoff, on the fine mesh with a search for lower electronic states, and on the coarse mesh, in our DFT code (128 atoms): 1,172 s on 16 vCPUs (Intel Xeon).", "single points in PBEsol, RPBE, optB86b-vdW, in our DFT code (128 atoms): 121 s on 8 vCPUs (AMD EPYC).", "relaxations of a reference crystal or molecule in each functional, in our DFT code, 8 runs (1 to 2 atoms): 6 to 15 s each on 8 vCPUs (AMD EPYC).", "a search for forms and paths with the learned potential PET-OMat-S 1.0, which only proposes structures (129 atoms): 749 s on 8 vCPUs (AMD EPYC).", "a stretch of the search for the lowest path, which is many r²SCAN relaxations and elastic bands, in our DFT code (129 atoms): 167 s on one H100.", "r²SCAN single points at the full cutoff, on the fine mesh with a search for lower electronic states, and on the coarse mesh, in our DFT code, 4 runs (129 atoms): 34 to 43 s each on one H100.", "single points in PBEsol, RPBE, optB86b-vdW, in our DFT code (129 atoms): 23 s on one H100."]}